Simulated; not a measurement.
{"formula": "CsRbPo5", "space_group": "Cm", "property": "plasma frequency and Fermi velocity", "method": {"name": "r²SCAN+rVV10", "program": "The DFT code and BoltzTraP2 26.3.1", "known_error": "In our tests on 28 metals, its plasma frequencies missed the measured ones by 13% in the median and were mostly too high, most of all in the magnets Fe and FeSn, at 1.7 and 2.6 times the measured."}, "notes": ["The remaining notes are on the crystal's structure and ground state.", "Nearly all the compounds of Po from which the hull is built are copies of like elements' compounds, so a missing competing phase is likelier than usual."], "caution": "Some of these results are doubtful; see the notes after them.", "structure": {"cell": {"a": 11.999, "b": 9.44, "c": 6.129, "beta": 119.06}, "sites": [["Cs", "2a", 0, 0, 0], ["Rb", "2a", 0.3724, 0, 0.7295], ["Po", "2a", 0.6861, 0, 0.3635], ["Po", "4b", 0.0886, 0.2566, 0.5902], ["Po", "4b", 0.2888, 0.2528, 0.1528]], "relaxed_in": "r²SCAN+rVV10", "starting_structure": "a guess, made by putting other elements into another crystal's structure, with its cell estimated from like compounds, by learned potentials and a fit to DFT's volumes"}, "values": {"plasma_frequency_eV": null, "rms_fermi_velocity_1e5_m_per_s": null, "resistivity_times_mean_free_path_1e-16_ohm_m2": null}, "ground_state": {"method": "r²SCAN+rVV10", "program": "dft", "energy_above_hull_meV_per_atom": 2, "magnetic_order": "none"}, "notes_on_the_results": {"notes": ["The sums over the Fermi surface are at 300 K, without spin–orbit coupling. The plasma frequency is Drude's, unscreened. All electrons are taken to have one mean free path λ, which isn't calculated. Correlations that make electrons heavier are left out. The figures below failed a check, so they are only a guide, and aren't given as values.", "The plasma frequency is 2.33 eV at 26° from [101], 0.73 along b and 0.52 at 14° from [10−1], with a root mean square of 1.44. The root-mean-square velocity is 6.28 × 10⁵ m/s. On their own k-mesh, these sums have 0.087 states per eV and atom at the Fermi level.", "The resistivity times λ is 73.2 × 10⁻¹⁶ Ω m² at 26° from [101], 403 along b and 712 at 13° from [10−1], with a harmonic mean of 171.", "These figures aren't settled: between the two densest k-meshes that were used, the lowest, the middle and the highest plasma frequency differ by 0.08, 0.01 and 0.23 eV, and their root mean square by 8%.", "These figures fail our check of the slopes at some points, where the interpolated ones are about 9% too shallow.", "The remaining notes are on the crystal's structure and ground state.", "The ground state's bands, in r²SCAN+rVV10, touch or overlap only slightly, and that functional can close a real gap.", "Spin–orbit coupling takes the ground state's density of states at the Fermi level from 0.05 to 0.08 per eV per atom."]}, "run_times": {"this_property": ["r²SCAN+rVV10 single point with band energies, 16 runs (7 atoms, 175 k-points): from 51 s (bands at 78 k-points) to 13 min (bands at 2,464 k-points) on 16 vCPUs, summing to 85 min.", "BoltzTraP2, band interpolation and Boltzmann transport, 4 runs (7 atoms, 3 bands): from 4 s (78 irreducible k-points) to 12 s (1,504 irreducible k-points) on 4 vCPUs (AMD EPYC), summing to 26 s.", "BoltzTraP2, band interpolation and Boltzmann transport, 2 runs (7 atoms, 3 bands): 38 s (4,202 irreducible k-points) and 7.9 min (12,322 irreducible k-points) on 32 vCPUs.", "Together these used 27 vCPU-hours."]}}